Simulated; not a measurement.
{"property": "binding of a point defect to a dislocation", "host": "Al", "host_structure": "fcc", "dislocation": "1/2⟨110⟩ 60° dislocation", "burgers_vector": "1/2⟨110⟩, 2.84 Å long", "line": "⟨110⟩", "glide_plane": "{111}", "defect": "Mg in place of Al", "series": ["Substitutes for Al, and its vacancy, at the 1/2⟨110⟩ 60° dislocation in Al, by defect", "Mg in place of Al at the dislocations of Al, by dislocation", "Substitutional Mg at the 1/2⟨110⟩ 60° dislocation in fcc elements, by host"], "definition": "The defect's energy in the perfect crystal less that at its best place found at the core, each over the same cell without it, so that a positive value means attraction. The defect is defined by the atoms added and removed, and may take any shape.", "cell": "A periodic cell of 630 atoms, 8.5 Å long along the line, has two straight dislocations of opposite sign. Each lies 24 Å from the nearest other, and the cell was strained to cancel its mean normal stresses across the line, which leaves shear stresses of up to 0.4 GPa. Like dislocations repeat every 43 Å on a glide plane, which makes a split or spread core narrower than a lone one. One dislocation takes the defect.", "method": "Plane-wave PAW DFT in our DFT code, at 0 K, with no vibrations or spin–orbit coupling. Every run has a cutoff of 330 eV (the middle of its fade, and below the program's default for many elements) and Gaussian smearing of 0.25 eV. PBEsol relaxed the structures, at its own lattice. The values in r²SCAN and RPBE are single points on those, scaled to each one's own volume. Each supercell's energy follows our DFT code's search for lower electronic states, magnetic ones included. The reference is a perfect supercell of 243 atoms with the same length along the line. Forces are under 0.02 eV/Å, with the atoms over 11 Å across the line from the defect held, on a 1×1×2 k-mesh that is shifted by a quarter step. Half-shifted meshes of 2×2×7 and 3×3×7 in the two cells, run from the same moments with no new search, change PBEsol's binding by +0.02 eV, which is added to each method's value. They also decide between places within 0.08 eV.", "search": "At the core the learned potential PET-MAD made 39 relaxations, from unlike sites and from random leaps. DFT relaxed 5 structures: the lowest of those and some sites picked for their strain or bonding. The perfect crystal was searched likewise, with 1 in DFT.", "known_errors": "This kind of calculation narrowly missed its check against measurements. r²SCAN gave 9 of 13 bindings within a factor of 1.5 (median error 18%), while H in Al, N in Fe, O in Ta and Ag in Al were 36 to 70% too weak. Differences between like cases had 13 of 16 signs right, but a median error of 53%, where 50% was allowed. That covers only the hosts Al, Fe, Ni, Cu, Ag, Ta and W. In a test with embedded-atom potentials, this cell bound a vacancy 15% more strongly in Al and 26% more strongly in Cu than a cell over twice as wide. In 5 DFT repeats, a line at least half as long again changed the binding by 0.015 eV (3%) on average. In 11 random cases, a search twice as wide and from another seed changed none by over 0.03 eV (3%). On nine bindings in Al, Cu, Mo and W, eight of them in smaller cells, r²SCAN in VASP differed by 0.012 eV (2%) on average, and by at most 0.035 eV (9%). On 27 in Al, Nb and Ta it differed by 0.029 eV (4%) on average, and most for Fe, whose moments differed too: by 0.12 eV (14%) in Ta, and by 0.23 eV in Nb, where our DFT code found no binding. In 58 tests of r²SCAN, PBEsol and RPBE on small cells, these settings gave forces within 0.5% of those at 600 eV with the default cores.", "binding_energy_eV": {"PBEsol": 0.18, "r²SCAN": 0.21, "RPBE": 0.18}, "agreement": "All find attraction. They span 0.03 eV, or 16% of their mean size.", "by_place": {"about": "PBEsol's binding at each unlike place that it relaxed, on the relaxations' mesh, plus the finer meshes' change of the best place's binding. So the other rows can be 0.1 eV off.", "columns": ["x from the core's middle (Å)", "y", "the clean site's volume (% over the crystal's)", "nearest atoms", "binding (eV)"], "rows": [[-2.5, 1.3, 8.2, "13 Al at 2.80–3.31 Å", 0.18], [0.1, 1.3, 7.1, "12 Al at 2.80–3.13 Å", 0.16], [6.2, -12.6, -0.1, "12 Al at 2.85–2.88 Å", 0.0, "between the dislocations"], [-1.9, -3.4, -2.6, "12 Al at 2.78–2.93 Å", -0.07], [-2.6, -1.0, -2.3, "11 Al at 2.75–2.97 Å", -0.12]]}, "structures_in_PBEsol": {"about": "Of the main states. Atoms are given in Å from the guest, with z along the line, and at the core y normal to {111}. The crystal's nearest neighbours are 2.84 Å apart. A Löwdin charge depends on its basis, and suits only a comparison of the two places.", "clean_core": {"atoms_unlike_the_crystal's_by_common_neighbour_analysis_in_2.84_ang_of_line": {"hcp": 4, "other": 4}}, "at_the_core": {"ang_from_the_core's_middle": 2.8, "side": "away from the extra half-plane (stretched)", "clean_site's_Voronoi_volume_percent_over_the_crystal's": 8.2, "nearest_atoms": "13 Al at 2.80–3.31 Å", "ang_off_its_site": 0.06, "host_atoms_that_moved_over_0.3_bonds": 0, "Lowdin_charge_e": 1.46, "moment_added_to_the_cell_muB": 0.0, "atoms": ["Mg 0.00 0.00 0.00", "Al -0.14 -2.44 1.36", "Al -0.92 2.35 -1.31", "Al -0.09 0.01 -2.87", "Al -0.14 -2.42 -1.54", "Al -0.07 0.02 2.88", "Al 1.76 2.32 0.18", "Al -0.90 2.34 1.54", "Al 2.76 0.03 -1.38", "Al -2.76 0.14 -1.41", "Al 2.73 0.04 1.48", "Al -2.76 0.14 1.45", "Al 2.16 -2.34 -0.12", "Al -2.44 -2.24 -0.06", "Al 1.68 2.26 -2.65", "Al 1.70 2.28 3.02", "Al 2.18 -2.35 2.72"]}, "in_the_perfect_crystal": {"nearest_atoms": "12 Al at 2.86–2.87 Å", "ang_off_its_site": 0.0, "host_atoms_that_moved_over_0.3_bonds": 0, "Lowdin_charge_e": 1.49, "moment_added_to_the_cell_muB": 0.0, "atoms": ["Mg 0.00 0.00 0.00", "Al 0.00 0.00 -2.86", "Al 0.00 0.00 2.86", "Al -0.83 2.34 1.44", "Al 0.83 -2.34 -1.44", "Al -0.83 2.35 -1.43", "Al 0.83 -2.35 1.43", "Al -2.49 0.00 1.43", "Al -2.49 0.00 -1.43", "Al 2.49 0.00 -1.43", "Al 2.49 0.00 1.43", "Al -1.66 -2.35 0.00", "Al 1.66 2.35 0.00", "Al -1.64 -2.32 2.84", "Al 1.64 2.32 -2.84", "Al -1.64 -2.32 -2.84", "Al 1.64 2.32 2.84", "Al 3.29 -2.32 0.00", "Al -3.29 2.32 0.00"]}}, "run_times": ["PBEsol relaxation of the host alone in the dipole's cell, with a search for lower electronic states, in our DFT code (630 atoms): 513 s on 32 vCPUs (AMD EPYC).", "a search of a defect's sites and shapes, with the learned potential PET-MAD, 2 runs (243 to 630 atoms): 82 to 127 s each on 16 vCPUs (AMD EPYC, Intel Xeon).", "PBEsol relaxation of the defect in the dipole's cell, with a search for lower electronic states, in our DFT code, 5 runs (630 atoms): 549 to 3,123 s each on 32 vCPUs (AMD EPYC, Intel Xeon).", "PBEsol single point of the host alone in the dipole's cell, on a finer mesh, in our DFT code (630 atoms): 22 s on one H100.", "PBEsol single point of the defect in the dipole's cell, on a finer mesh, in our DFT code, 2 runs (630 atoms): 25 s each on one H100.", "r²SCAN single point of the defect in the dipole's cell, with a search for lower electronic states, in our DFT code (630 atoms): 36 s on one H100.", "r²SCAN single point of the host alone in the dipole's cell, with a search for lower electronic states, in our DFT code (630 atoms): 591 s on 32 vCPUs (AMD EPYC).", "RPBE single point of the defect in the dipole's cell, with a search for lower electronic states, in our DFT code (630 atoms): 29 s on one H100.", "RPBE single point of the host alone in the dipole's cell, with a search for lower electronic states, in our DFT code (630 atoms): 409 s on 32 vCPUs (AMD EPYC).", "PBEsol relaxation of the host alone in the perfect supercell, with a search for lower electronic states, in our DFT code (243 atoms): 136 s on 8 vCPUs (AMD EPYC).", "PBEsol relaxation of the defect in the perfect supercell, with a search for lower electronic states, in our DFT code (243 atoms): 729 s on 8 vCPUs (Intel Xeon).", "PBEsol single point of the host alone in the perfect supercell, on a finer mesh, in our DFT code (243 atoms): 67 s on 32 vCPUs (AMD EPYC).", "PBEsol single point of the defect in the perfect supercell, on a finer mesh, in our DFT code (243 atoms): 118 s on 32 vCPUs (AMD EPYC).", "r²SCAN single point of the defect in the perfect supercell, with a search for lower electronic states, in our DFT code (243 atoms): 211 s on 8 vCPUs (AMD EPYC).", "r²SCAN single point of the host alone in the perfect supercell, with a search for lower electronic states, in our DFT code (243 atoms): 176 s on 8 vCPUs (AMD EPYC).", "RPBE single point of the defect in the perfect supercell, with a search for lower electronic states, in our DFT code (243 atoms): 498 s on 8 vCPUs (Intel Xeon).", "RPBE single point of the host alone in the perfect supercell, with a search for lower electronic states, in our DFT code (243 atoms): 156 s on 8 vCPUs (AMD EPYC)."]}